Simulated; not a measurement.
{"film": "amorphous In–Ga–Zn oxide (In:Ga:Zn = 1:3:6)", "defect": "an oxygen vacancy", "series": "Oxygen vacancies in amorphous In–Ga–Zn oxide (In:Ga:Zn = 1:3:6), from site to site", "method": "Plane-wave PAW DFT in our DFT code, at the one k-point (¼, ¼, ¼) and at the film's own fixed lattice. r²SCAN found the structures, with the middle of a smooth cutoff at 330 eV in the searches and then at 540 eV. HSE06, DD-PBE0 and HISS are single points at those structures, at 510 eV. DD-PBE0 has 1/ε∞ = 0.288 of exact exchange, by the film's calculated ε∞, and HISS is a double range-separated hybrid. An even number of electrons was relaxed without spin, and then tested for a lower magnetic state in r²SCAN, but in the hybrids only at saddles with a narrow gap. \"HSE06, relaxed\" is no single point, but has each structure converged again in HSE06. At each charge DFT relaxed starting structures about the site, and for a full shell that stayed there a learned potential proposed more. The lowest form at the site was taken, which needn't be the lowest in the cell. Where hops were searched, it then settled, step by step, into any lower minimum that it reaches with its electrons kept, either over less than 0.2 eV or, if that minimum is no hop away, by a way no higher than its lowest hop. Values are for the settled form unless they say otherwise. A vacancy lies at that O site of the perfect film which is left over when all O are matched to those by the least movement, so it can move while trapped electrons stay on some of the same metals. An ionised one often settles at another site, and its main level then includes that move. Annealing, which wasn't done, would let an ionised one find lower sites and the glass close up further about it, and so raise its levels. A hop moves an O or H by over 1.5 Å to another site, or changes what an H is bonded to. It keeps any trapped electrons at every minimum and saddle on its way, and in r²SCAN has a barrier back of at least 0.15 eV. Its barrier is r²SCAN's highest saddle over the start, with no zero-point energy or correction for images. Where it has several, those within 0.1 eV of that one were tested too, and some lower ones, as where its prefactor is large. Its rate adds the waiting time over any of them that lengthens the wait by a quarter or more in some method. An untested one may still be the slowest. A rate is along that one way, and counts no time in any minimum but the start. A hop's end may fall further. A single hop may be undone, so these aren't the activation energies of diffusion. Climbing-image nudged elastic bands (NEBs) ran towards the likeliest neighbouring minima. A saddle was sought at each hump, and any that converged was relaxed down both sides, until saddles, or NEBs with no hump, joined the two ends, or a few rounds had run. The lowest hops found are given, with each sort of end in turn. Rates are from harmonic transition-state theory with quantum modes and no thermal expansion, times Skodje and Truhlar's tunnelling factor for a parabolic barrier. A prefactor is one saddle's rate divided by exp(−barrier/kT), so it includes the zero-point energy, which the barrier leaves out. Every method's rate has r²SCAN's prefactor, in which any other mode within 15 cm⁻¹ of zero counts as 15. The modes are the whole cell's, at the lower cutoff. Structures and charges are r²SCAN's. In, Ga and Zn count as bonded to O within 2.65, 2.35 and 2.5 Å, and to H within 2.45, 2.2 and 2.25. A bond to O is broken or made if it passes that by 0.15 Å on both sides. Coordinates are in Å from the O, the vacant site, the H or the middle of two H.", "film's_making": "The film is modelled by 8 cubic, periodic and stoichiometric cells of 154 atoms, with no surface and no hydrogen of their own. A learned potential cooled each from a melt, at 10 K/ps from 1,900 to 700 K, at no pressure. r²SCAN relaxed the cells to zero pressure, though a cube keeps a shear stress of about 1 GPa, and aged them: it put a vacancy (neutral, and +2) or a proton at each O, or a hydride beside each metal atom, relaxed, undid that and relaxed again, and kept any form that was over 0.04 eV lower with no O–O or metal–metal bond. A wider search can still find lower ones. A sputtered or ALD film isn't made so, and its structure may differ.", "known_errors": "At 34 sites r²SCAN's search was repeated with twice the effort and another seed. Of their 50 lowest barriers, 37 stayed within 0.05 eV. The rest moved by a median of 24%, and three several-fold, mostly as the defect began in another form. At the full cutoff and with opposite finite differences, 12 hops' r²SCAN prefactors moved by 0.08 of a decade (root mean square; 20%), but the harmonic approximation itself wasn't tested. Converged again in cells eight times as large, in r²SCAN at the lower cutoff, 61 barriers moved by 0.10 eV (root mean square; 12% of their mean), and most where the defect rearranges the film widely. Nine more had saddles whose filled level lay over r²SCAN's conduction edge or within 0.3 eV of it, and at least four of those ionised. Even with their electrons kept at the defect, the nine fell by 25% on average (17% in HSE06 at those structures), and two by over 75%. At the same structures, 31 r²SCAN barriers differed in VASP by 0.05 eV (root mean square; 6%). Against the RPA at the same structures, 36 barriers of defects with H were on average 12% lower in r²SCAN, and 7 to 8% in HSE06 and DD-PBE0, while HISS's scattered by 12%. For 24 of bare vacancies, the root mean square difference was 5% in HSE06 and DD-PBE0, 10% in r²SCAN and 14% in HISS. ", "lab_check": "We found no measured barrier or rate that is known to be this defect's, so these values are unchecked. Models of films' anneals and transistors' drift that were built on like calculations have missed their tests against measurements.", "cell": {"atoms": "In7 Ga21 Zn42 O84", "side_Å": 12.43, "film's_density_g/cm³": 5.44}, "site": "cell 6, site 73 (Ga2Zn2), an O that was chosen at random, apart from its cell's others", "charges": [{"charge": "+2", "start": {"vacant_O_site_in_the_perfect_film": {"its_metals_(and_how_many_O_each_has)": "Ga at 1.87 Å (4 O), Ga at 1.95 Å (4 O), Zn at 1.99 Å (4 O), Zn at 2.33 Å (5 O)", "Bader_charge_e": -1.33, "electron's_potential_energy_over_the_mean_at_O_eV": -0.64}}, "search": "20 relaxations at neighbouring places, 32 NEBs and 36 saddles", "hops": [{"hop": "the vacancy moves", "saddles_on_the_way": 3, "at_the_highest": "a rearrangement on the way", "film's_change": {"furthest_move": "O by 2.67 Å", "move_over_0.5_Å": "8 O, 6 Zn, 4 Ga and 2 In", "bonds_broken": "4 In–O, 4 Ga–O and 5 Zn–O", "bonds_made": "2 In–O, 3 Ga–O and 7 Zn–O"}, "saddle": {"its_unstable_mode_moves_most": "Zn", "moving_O's_metals": "Ga at 1.80 Å (4 O), Zn at 1.97 Å (4 O), In at 2.33 Å (5 O), Zn at 2.43 Å (4 O)", "atoms_within_3.5_Å_of_the_moving_O_xyz": "O 0.00 0.00 0.00; Ga 0.99 1.04 -1.08; Zn 0.95 -1.46 0.92; In -1.84 -1.41 -0.22; Zn -1.69 1.21 1.24; O -2.04 -0.54 1.63; O -0.33 -2.82 -0.01; O -0.29 1.94 -2.11; O 1.94 0.22 -2.45; O 2.74 -1.55 0.15; O 2.16 2.29 -0.30; O -2.58 -0.47 -1.91; O -1.78 2.87 0.36", "imaginary_wavenumber_cm⁻¹": 71}, "end": {"metals_about_the_emptied_site": "GaZn2"}, "end_over_the_start_eV": {"r²SCAN": -0.33, "HSE06": -0.35, "DD-PBE0": -0.36, "HISS": -0.29, "HSE06, relaxed": -0.35}, "barrier_eV": {"r²SCAN": 1.04, "HSE06": 1.05, "DD-PBE0": 1.04, "HISS": 1.05, "HSE06, relaxed": 1.05}, "barrier's_range_across_methods": {"eV": 0.01, "percent_of_their_mean": 1}, "zero-point_change_eV": 0.0, "rates": {"100 °C": {"prefactor_THz": 0.83, "log10_of_the_rate_per_second": {"r²SCAN": -2.2, "HSE06": -2.2, "DD-PBE0": -2.2, "HISS": -2.3, "HSE06, relaxed": -2.2}, "range_in_decades": 0.1}, "250 °C": {"prefactor_THz": 0.89, "log10_of_the_rate_per_second": {"r²SCAN": 1.9, "HSE06": 1.9, "DD-PBE0": 1.9, "HISS": 1.8, "HSE06, relaxed": 1.9}, "range_in_decades": 0.1}, "400 °C": {"prefactor_THz": 0.92, "log10_of_the_rate_per_second": {"r²SCAN": 4.2, "HSE06": 4.1, "DD-PBE0": 4.2, "HISS": 4.1, "HSE06, relaxed": 4.1}, "range_in_decades": 0.1}}}, {"hop": "the vacancy moves", "saddles_on_the_way": 1, "film's_change": {"furthest_move": "O by 1.82 Å", "move_over_0.5_Å": "6 O, 5 Zn, 4 Ga and 1 In", "bonds_broken": "2 In–O, 3 Ga–O and 4 Zn–O", "bonds_made": "1 In–O, 2 Ga–O and 8 Zn–O"}, "saddle": {"its_unstable_mode_moves_most": "O", "moving_O's_metals": "Ga at 1.82 Å (4 O), Zn at 2.02 Å (4 O), Zn at 2.06 Å (4 O)", "atoms_within_3.5_Å_of_the_moving_O_xyz": "O 0.00 0.00 0.00; Ga -0.80 0.00 -1.63; Zn -0.10 0.91 1.80; Zn -0.07 -1.83 0.94; Ga 2.40 0.98 -0.84; O 0.52 -1.07 -2.46; O -0.07 -0.89 2.59; O -0.84 1.69 -2.24; Ga 1.81 -1.94 -1.41; O 2.91 -0.70 -0.56; O -1.87 1.66 1.93; O 0.89 -3.01 -0.30; O 1.67 1.13 2.61", "imaginary_wavenumber_cm⁻¹": 104}, "end": {"metals_about_the_emptied_site": "GaZn2"}, "end_over_the_start_eV": {"r²SCAN": 0.59, "HSE06": 0.61, "DD-PBE0": 0.6, "HISS": 0.67, "HSE06, relaxed": 0.59}, "barrier_eV": {"r²SCAN": 1.31, "HSE06": 1.3, "DD-PBE0": 1.28, "HISS": 1.29, "HSE06, relaxed": 1.3}, "barrier's_range_across_methods": {"eV": 0.03, "percent_of_their_mean": 2}, "zero-point_change_eV": 0.02, "rates": {"100 °C": {"prefactor_THz": 1.6, "log10_of_the_rate_per_second": {"r²SCAN": -5.5, "HSE06": -5.4, "DD-PBE0": -5.1, "HISS": -5.2, "HSE06, relaxed": -5.4}, "range_in_decades": 0.4}, "250 °C": {"prefactor_THz": 1.9, "log10_of_the_rate_per_second": {"r²SCAN": -0.4, "HSE06": -0.3, "DD-PBE0": -0.1, "HISS": -0.1, "HSE06, relaxed": -0.3}, "range_in_decades": 0.3}, "400 °C": {"prefactor_THz": 2.0, "log10_of_the_rate_per_second": {"r²SCAN": 2.5, "HSE06": 2.5, "DD-PBE0": 2.7, "HISS": 2.7, "HSE06, relaxed": 2.6}, "range_in_decades": 0.2}}}, {"hop": "the vacancy moves", "saddles_on_the_way": 2, "film's_change": {"furthest_move": "Zn by 2.06 Å", "move_over_0.5_Å": "10 Zn, 8 O, 3 Ga and 1 In", "bonds_broken": "3 In–O, 2 Ga–O and 8 Zn–O", "bonds_made": "2 Ga–O and 11 Zn–O"}, "saddle": {"its_unstable_mode_moves_most": "O", "moving_O's_metals": "Zn at 1.89 Å (4 O), Zn at 1.90 Å (4 O), Zn at 1.97 Å (4 O)", "atoms_within_3.5_Å_of_the_moving_O_xyz": "O 0.00 0.00 0.00; Zn -1.87 0.00 -0.29; Zn 1.73 0.79 0.08; Zn 0.01 -1.81 0.77; O -1.94 -1.74 0.67; O 1.79 1.49 -1.84; Ga 1.29 0.14 -2.85; O 1.74 2.31 1.26; O 1.29 -1.59 -2.46; O 1.54 -2.82 0.34; Zn 0.22 2.10 2.44; O 3.37 -0.31 -0.17", "imaginary_wavenumber_cm⁻¹": 71}, "end": {"metals_about_the_emptied_site": "Zn4"}, "end_over_the_start_eV": {"r²SCAN": 0.28, "HSE06": 0.31, "DD-PBE0": 0.31, "HISS": 0.47, "HSE06, relaxed": 0.31}, "barrier_eV": {"r²SCAN": 1.32, "HSE06": 1.37, "DD-PBE0": 1.37, "HISS": 1.43, "HSE06, relaxed": 1.37}, "barrier's_range_across_methods": {"eV": 0.1, "percent_of_their_mean": 8}, "zero-point_change_eV": -0.03, "rates": {"100 °C": {"prefactor_THz": 3.4, "log10_of_the_rate_per_second": {"r²SCAN": -5.3, "HSE06": -6.0, "DD-PBE0": -5.9, "HISS": -6.7, "HSE06, relaxed": -6.0}, "range_in_decades": 1.4}, "250 °C": {"prefactor_THz": 3.2, "log10_of_the_rate_per_second": {"r²SCAN": -0.2, "HSE06": -0.7, "DD-PBE0": -0.7, "HISS": -1.2, "HSE06, relaxed": -0.7}, "range_in_decades": 1.0}, "400 °C": {"prefactor_THz": 3.1, "log10_of_the_rate_per_second": {"r²SCAN": 2.6, "HSE06": 2.2, "DD-PBE0": 2.3, "HISS": 1.8, "HSE06, relaxed": 2.2}, "range_in_decades": 0.8}}}]}, {"charge": "0", "start": {"vacant_O_site_in_the_perfect_film": {"its_metals_(and_how_many_O_each_has)": "Ga at 1.87 Å (4 O), Ga at 1.95 Å (4 O), Zn at 1.99 Å (4 O), Zn at 2.33 Å (5 O)", "Bader_charge_e": -1.33, "electron's_potential_energy_over_the_mean_at_O_eV": -0.64}, "trapped_electrons": {"of_the_highest_filled_level": "Ga with 3 O has 21% (and gains 0.79 e), Zn with 3 O has 16% (and gains 0.39 e)", "closest_of_those_metals": "Ga–Zn at 2.61 Å, against 3.33 in the perfect film"}}, "search": "12 relaxations at neighbouring places, 25 NEBs and 26 saddles", "ionising": "It can give electrons to the conduction band. In r²SCAN the lowest such way found has its top 1.03 eV over the start. That is only an upper bound, and has no rate, since the band lies well over its true edge at this k-point. That way is lower than any hop that was found at this charge, so in r²SCAN it would probably ionise first.", "hops": [{"hop": "the vacancy moves", "saddles_on_the_way": 2, "film's_change": {"furthest_move": "O by 3.65 Å", "move_over_0.5_Å": "1 O and 1 Ga", "bonds_broken": "1 Ga–O and 2 Zn–O", "bonds_made": "1 Ga–O and 2 Zn–O"}, "saddle": {"its_unstable_mode_moves_most": "O", "moving_O's_metals": "Ga at 1.84 Å (4 O), Zn at 1.99 Å (4 O), Zn at 2.12 Å (4 O)", "atoms_within_3.5_Å_of_the_moving_O_xyz": "O 0.00 0.00 0.00; Ga -0.89 -0.12 -1.61; Zn 0.07 0.98 1.73; Zn -1.16 -1.43 1.05; Ga 2.16 0.98 -0.73; O -0.12 -0.82 2.59; O 0.56 -1.07 -2.46; O -0.75 1.59 -2.25; Ga 1.81 -1.93 -1.35; O 2.94 -0.70 -0.55; O -1.74 1.68 1.98; O 1.82 1.06 2.55; Zn -0.29 3.12 -1.28; O 0.95 -3.22 -0.47", "imaginary_wavenumber_cm⁻¹": 319}, "end": {"trapped_electrons": {"of_the_highest_filled_level": "Ga with 3 O has 22% (and gains 0.79 e), Zn with 3 O has 17% (and gains 0.38 e)", "closest_of_those_metals": "Ga–Zn at 2.47 Å, against 3.19 in the perfect film"}, "metals_about_the_emptied_site": "GaZn2"}, "end_over_the_start_eV": {"r²SCAN": -1.25, "HSE06": -1.25, "DD-PBE0": -1.26, "HISS": -1.34, "HSE06, relaxed": -1.25}, "barrier_eV": {"r²SCAN": 1.39, "HSE06": 1.65, "DD-PBE0": 1.8, "HISS": 2.06, "HSE06, relaxed": 1.64}, "barrier's_range_across_methods": {"eV": 0.67, "percent_of_their_mean": 39}, "zero-point_change_eV": -0.05, "rates": {"100 °C": {"prefactor_THz": 66.0, "log10_of_the_rate_per_second": {"HSE06": -8.4, "DD-PBE0": -10.5, "HISS": -14.0, "HSE06, relaxed": -8.3}, "range_in_decades": 5.7}, "250 °C": {"prefactor_THz": 56.0, "log10_of_the_rate_per_second": {"HSE06": -2.1, "DD-PBE0": -3.6, "HISS": -6.1, "HSE06, relaxed": -2.0}, "range_in_decades": 4.1}, "400 °C": {"prefactor_THz": 52.0, "log10_of_the_rate_per_second": {"HSE06": 1.4, "DD-PBE0": 0.2, "HISS": -1.7, "HSE06, relaxed": 1.4}, "range_in_decades": 3.2}}, "notes": ["At the saddle, in r²SCAN, the highest filled level lies over the conduction edge or within 0.3 eV of it, so in a larger cell the band may take its electrons.", "At the saddle, in HISS, two electrons are unpaired, though the structure was found without spin."]}]}], "note_on_the_runs": "A run of rough relaxations has up to four, with the time of all and the steps of the longest.", "run_times": ["rough r²SCAN relaxations of a search, in our DFT code, 10 runs (153 atoms): 235 to 522 s each on 8 vCPUs (AMD EPYC, Intel Xeon).", "rough r²SCAN bands, with their saddles and descents, in our DFT code, 57 runs (153 atoms): 154 to 1,772 s each on 8 vCPUs (AMD EPYC, Intel Xeon).", "r²SCAN saddle search and single point, in our DFT code, 5 runs (153 atoms): 188 to 518 s each on 8 vCPUs (AMD EPYC).", "single points in HSE06, DD-PBE0, HISS, with the search for lower states, in our DFT code, 8 runs (153 atoms): 34 to 196 s each on one H200.", "HSE06 saddle search and single point, in our DFT code, 4 runs (153 atoms): 23 to 29 s each on one H200.", "r²SCAN relaxation and single point, in our DFT code, 4 runs (153 atoms): 188 to 226 s each on 8 vCPUs (AMD EPYC).", "HSE06 relaxation and single point, in our DFT code, 4 runs (153 atoms): 18 to 28 s each on one H200.", "the whole cell's rough r²SCAN force constants, by finite differences, in our DFT code, 6 runs (153 atoms): 129 to 177 s each on one H200.", "the whole cell's rough r²SCAN force constants, by finite differences, in our DFT code (153 atoms): 160 s on one H100.", "single points in r²SCAN, HSE06, DD-PBE0, HISS, with the search for lower states, in our DFT code, 2 runs (153 atoms): 40 to 41 s each on one H100."]}